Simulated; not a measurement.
{"formula": "Al2TeO6", "space_group": "P4_2/mnm", "property": "lattice thermal conductivity", "of": {"temperature_K": 300}, "method": {"name": "the phonons' Boltzmann equation with three-phonon, four-phonon and isotope scattering, and wave-like tunnelling between branches, on forces from r²SCAN", "program": "The DFT code, phono3py 4.13 and FourPhonon 1.3, with our own scripts for the force constants", "known_error": "In our test of r²SCAN near 300 K on 44 crystals that are bonded in three dimensions, it lay typically 13% above single crystals' measured values and 50% above polycrystals', and one in ten was off by a factor of 2."}, "notes": ["The conductivity is a mean over directions, for the perfect lattice as it is at 0 K, whether or not that survives to this temperature.", "The force constants were fitted to the forces in 66 randomly displaced supercells, with Born charges found by perturbation theory with r²SCAN.", "The strongest bonds set the cubic forces' share, which says little of a loosely held atom.", "The carriers' medians are weighted by the heat that each mode carries, and that of the free path needn't be the product of the other two. These medians follow whichever modes still carry the heat, so more scattering can raise them.", "Branches are counted from the lowest at each wavevector.", "The phonons' mesh has 405 wavevectors, and a listed mode's share of the heat is that of all its equivalent wavevectors together. The modes nearest Γ also stand for the longer waves that the mesh misses, so their shares, and those of the lowest frequencies, depend on the mesh.", "Tunnelling between branches is in the conductivity, and is left out of the shares of the heat and of the medians.", "The grains' walls are taken to scatter every phonon. The values by axis within one grain include tunnelling.", "The crystal is taken as perfectly ordered, and any mixing of its elements on one kind of site, as in a solid solution, would usually lower the conductivity, and greatly if their masses differ widely.", "An element's sites are numbered in the order in which the structure lists them.", "Wavevectors q are in the reciprocal axes of the conventional cell.", "The values leave out spin–orbit coupling.", "The remaining notes are on the crystal's structure and ground state.", "The gap in r²SCAN is typically 20 to 30% too narrow, by our tests."], "structure": {"cell": {"a": 4.455, "c": 8.724}, "sites": [["Al", "4e", 0, 0, 0.335], ["Te", "2a", 0, 0, 0], ["O", "4f", 0.3066, 0.3066, 0], ["O", "8j", 0.3038, 0.3038, 0.332]], "relaxed_in": "r²SCAN", "starting_structure": "a guess, made by putting other elements into another crystal's structure, and relaxing or resizing it with learned potentials"}, "values": {"conductivity_W_per_m_K": 33, "conductivity_by_axis_W_per_m_K": {"a": 31, "b": 31, "c": 36}, "isotopically_pure_conductivity_W_per_m_K": 34, "conductivity_in_100_nm_grains_W_per_m_K": 17, "conductivity_by_axis_within_one_100_nm_grain_W_per_m_K": {"a": 16, "b": 16, "c": 17}, "frequency_below_which_heat_is_carried_in_100_nm_grains_cm-1": {"50%": 157, "90%": 389}, "percent_of_heat_by_the_lowest_three_branches_in_100_nm_grains": 55, "lattice_thermal_diffusivity_mm2_per_s": 12, "isochoric_heat_capacity_MJ_per_m3_K": 2.82, "heat_carriers": {"median_free_path_nm": 97, "median_speed_km_per_s": 4.6, "median_lifetime_ps": 16, "percent_of_heat_capacity_that_carries_half_the_heat": 1.1}, "frequency_below_which_heat_is_carried_cm-1": {"50%": 111, "90%": 321}, "percent_of_heat_by_frequency_cm-1": {"0 to 50": 11, "50 to 100": 30, "100 to 150": 25, "150 to 200": 15, "200 to 250": 5, "250 to 300": 2, "300 to 350": 3, "350 to 400": 4, "over 400": 5}, "percent_of_heat_by_branch": {"1": 33, "2": 18, "3": 21, "4": 3, "5": 7, "6": 2, "7 to 54": 16}, "modes_that_carry_the_most_heat": [{"branch": 3, "at": "q = (0, 0, 1/5)", "equivalent_wavevectors": 2, "frequency_cm-1": 75, "speed_km_per_s": 9.6, "lifetime_ps": 82, "percent_of_heat": 4.6}, {"branch": 3, "at": "q = (1/9, 0, 1/5)", "equivalent_wavevectors": 8, "frequency_cm-1": 100, "speed_km_per_s": 8.7, "lifetime_ps": 26, "percent_of_heat": 4.4}, {"branch": 3, "at": "q = (1/9, 0, 0)", "equivalent_wavevectors": 4, "frequency_cm-1": 65, "speed_km_per_s": 7.7, "lifetime_ps": 49, "percent_of_heat": 4.0}, {"branch": 1, "at": "q = (1/9, 1/9, 0)", "equivalent_wavevectors": 4, "frequency_cm-1": 45, "speed_km_per_s": 3.8, "lifetime_ps": 220, "percent_of_heat": 3.7}, {"branch": 1, "at": "q = (1/9, 0, 0)", "equivalent_wavevectors": 4, "frequency_cm-1": 45, "speed_km_per_s": 5.3, "lifetime_ps": 94, "percent_of_heat": 3.7}, {"branch": 1, "at": "q = (1/9, 1/9, 1/5)", "equivalent_wavevectors": 8, "frequency_cm-1": 61, "speed_km_per_s": 4.4, "lifetime_ps": 71, "percent_of_heat": 2.9}, {"branch": 1, "at": "q = (1/9, 0, 1/5)", "equivalent_wavevectors": 8, "frequency_cm-1": 56, "speed_km_per_s": 4.9, "lifetime_ps": 46, "percent_of_heat": 2.6}, {"branch": 1, "at": "q = (2/9, 1/9, 1/5)", "equivalent_wavevectors": 16, "frequency_cm-1": 91, "speed_km_per_s": 5.0, "lifetime_ps": 24, "percent_of_heat": 2.1}], "heat_capacity_weighted_anharmonic_linewidth_percent_of_frequency": 0.61, "cubic_forces_at_classical_thermal_displacements_percent_of_harmonic": 11, "four_phonon_percent_of_heat_carrying_phonons_scattering": 2, "tunnelling_percent_of_conductivity": 1}, "ground_state": {"method": "r²SCAN", "program": "dft", "energy_above_hull_meV_per_atom": 0, "magnetic_order": "none"}, "notes_on_the_results": {"notes": ["The conductivity would be 2% higher without four-phonon scattering, and unchanged in the relaxation-time approximation.", "Our own correction for the longest sound waves, which phono3py's mesh samples poorly, gives 14% of the conductivity.", "By the fitted force constants, the lowest optical mode at Γ is 155 cm⁻¹, moving the atoms mostly perpendicular to c, with 76% of its kinetic energy on Te, 13% on O and 11% on Al; and the lowest mode of the waves that double the cell, at Z, is 97 cm⁻¹, moving the atoms mostly perpendicular to c, with 54% of its kinetic energy on Te, 28% on O (19% on O2) and 18% on Al. A mode can be low because its atoms are heavy, so these shares needn't show which atom is held most loosely.", "A separate calculation of its harmonic spectrum, by frozen waves, found no imaginary mode at its own wavevectors."]}, "run_times": {"this_property": ["Drawing of randomly displaced supercells: 2 s on 4 vCPUs (AMD EPYC).", "r²SCAN single point, 20 runs: from 12 s to 19 s (both of those: 54 atoms, 2×2×2 k-mesh) on 4 vCPUs (AMD EPYC), summing to 5.0 min.", "r²SCAN single point, 50 runs: from 8 s (72 atoms, 6 k-points) to 18 s (90 atoms, 2×2×2 k-mesh) on 16 vCPUs (AMD EPYC), summing to 11 min.", "r²SCAN DFPT permittivity and Born charges with their ground state (18 atoms, 75 k-points, further k-points of its own for the field's response): 8 s on 16 vCPUs (AMD EPYC).", "phono3py and FourPhonon, phonon Boltzmann transport with three-phonon scattering and randomly sampled four-phonon processes, after a fit of force constants to given forces (18 atoms, 405 three-phonon q-points): 3.0 min on 16 vCPUs (AMD EPYC).", "Together these used 4.0 vCPU-hours."]}}